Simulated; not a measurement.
{"formula": "Rh3PtSn4", "space_group": "Pm", "property": "Bader charges", "method": {"name": "r²SCAN, with Bader's analysis of the density", "program": "our DFT code", "known_error": "In our tests on over 100 crystals, our DFT code's and VASP's mean charges of an element differed by 0.01 e in the median, and by about 0.3 e at most, in perchlorates, where our DFT code's match a calculation with all the electrons."}, "notes": ["Sites are numbered by element in the order of the structure's list, and are given only where an element's atoms differ by 0.05 e or more.", "A Bader charge is not an oxidation state: in a salt it's usually smaller, and in an alloy it also counts how the atoms share the space.", "Our own script averages the atoms' charges, and gives any maximum of the density on a bond between two like atoms of a non-metal or metalloid to those atoms.", "Electrons between the atoms, as in an electride, count as an atom's unless the density has a maximum there.", "The values leave out spin–orbit coupling."], "values": {"mean_charges_e": {"Rh": -0.67, "Pt": -0.97, "Sn": 0.75}, "charges_of_unlike_sites_e": {"Rh1": -0.7, "Rh2": -0.69, "Rh3": -0.63, "Sn1": 0.79, "Sn2": 0.76, "Sn3": 0.72, "Sn4": 0.73}, "mean_basin_volumes_Å3": {"Rh": 19.2, "Pt": 22.2, "Sn": 18.1}}, "structure": {"cell": {"a": 5.746, "b": 3.975, "c": 6.667, "beta": 90.17}, "sites": [["Rh", "1a", 0, 0, 0], ["Rh", "1a", 0.4993, 0, 0.0609], ["Rh", "1b", 0.0119, 0.5, 0.5654], ["Pt", "1b", 0.515, 0.5, 0.5042], ["Sn", "1a", 0.2921, 0, 0.6985], ["Sn", "1a", 0.8029, 0, 0.3651], ["Sn", "1b", 0.2167, 0.5, 0.1909], ["Sn", "1b", 0.7205, 0.5, 0.8786]], "relaxed_in": "r²SCAN", "starting_structure": "a guess, made by putting other elements into another crystal's structure, and relaxing or resizing it with learned potentials"}, "ground_state": {"method": "r²SCAN", "program": "our DFT code", "energy_above_hull_meV_per_atom": 0, "magnetic_order": "none"}, "run_times": {"this_property": ["Our DFT code, r²SCAN single point with Bader charges (8 atoms, 560 k-points): 21 s on 16 vCPUs (AMD EPYC)."]}}